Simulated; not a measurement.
{"formula": "TiFe4Al8", "space_group": "I4/mmm", "property": "plasma frequency and Fermi velocity", "method": {"name": "r²SCAN", "program": "The DFT code and BoltzTraP2 26.3.1", "known_error": "In our tests on 28 metals, its plasma frequencies missed the measured ones by 13% in the median and were mostly too high, most of all in the magnets Fe and FeSn, at 1.7 and 2.6 times the measured."}, "notes": ["BoltzTraP2 interpolated the bands from 714 irreducible k-points. The sums over the Fermi surface are at 300 K, without spin–orbit coupling. The plasma frequency is Drude's, unscreened. All electrons are taken to have one mean free path λ, which isn't calculated. Correlations that make electrons heavier are left out.", "These are the figures of the magnetic order that is given, and can change much with that order.", "The remaining notes are on the crystal's structure and ground state.", "r²SCAN can give a metal moments that are too large, or that the real one lacks, and can choose the wrong order."], "values": {"plasma_frequency_eV": 3.53, "rms_fermi_velocity_1e5_m_per_s": 4.11, "resistivity_times_mean_free_path_1e-16_ohm_m2": 18.4, "lowest_plasma_frequency_eV": 2.71, "highest_plasma_frequency_eV": 3.88, "resistivity_times_mean_free_path_along_best_axis_1e-16_ohm_m2": 15.4, "resistivity_times_mean_free_path_along_worst_axis_1e-16_ohm_m2": 29.9, "spin_polarisation_of_current_percent": 37}, "structure": {"cell": {"a": 8.538, "c": 4.941}, "sites": [["Ti", "2a", 0, 0, 0], ["Fe", "8f", 0.25, 0.25, 0.25], ["Al", "8i", 0.3337, 0, 0], ["Al", "8j", 0.2845, 0.5, 0]], "relaxed_in": "r²SCAN", "starting_structure": "a guess, made by putting other elements into another crystal's structure, and relaxing or resizing it with learned potentials"}, "ground_state": {"method": "r²SCAN", "program": "dft", "energy_above_hull_meV_per_atom": 0, "magnetic_order": "ferrimagnetic"}, "notes_on_the_results": {"notes": ["The plasma frequency is 3.88 eV in the ab plane and 2.71 along c, with a root mean square of 3.53.", "The resistivity times λ is 15.4 × 10⁻¹⁶ Ω m² in the ab plane and 29.9 along c, with a harmonic mean of 18.4.", "The mean plasma frequency is 2.92 eV for the majority spin and 1.99 eV for the minority spin, which add in squares. In these sums the two spins have 0.14 and 0.25 states per eV and atom, with root-mean-square velocities of 5.61 and 2.91 × 10⁵ m/s. With one relaxation time, the current's spin polarisation is 37%, in favour of the majority spin."]}, "run_times": {"this_property": ["r²SCAN single point with band energies, 8 runs (13 atoms, 500 k-points, spin-polarised): from 16 s (bands at 51 k-points) to 31 s (bands at 320 k-points) on 16 vCPUs (AMD EPYC), summing to 3.3 min.", "BoltzTraP2, band interpolation and Boltzmann transport, 4 runs (13 atoms, 13 bands): from 7 s (51 irreducible k-points) to 14 s (714 irreducible k-points) on 4 vCPUs (AMD EPYC), summing to 40 s.", "Together these used 55 vCPU-minutes."]}}